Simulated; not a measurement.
{"property": "segregation of a dopant, solute or vacancy to a planar fault", "host": "SiC", "host_structure": "zinc-blende", "fault": "intrinsic stacking fault on (1 1 1)", "guest": "B on a site of Si, at a charge of −1", "series": ["Guests on sites of Si at the intrinsic stacking fault on (1 1 1) in zinc-blende SiC"], "definition": "A segregation energy is that of the cell with the guest at a site, less that with it at the reference, 12.9 Å from the fault's middle. A negative one means that the fault binds the guest. The cell has a uniform background of opposite charge, and no free carriers. The record is for this charge alone, which needn't be the stable one. The fault is polar: in r²SCAN an electron's potential energy steps by +0.244 eV across it, as the height rises towards the cation face. So a negative guest lies 0.244 eV higher anywhere above the fault, until free carriers screen the step. Its energies are shifted to count from the crystal on the other side, with the repeated cell's own field taken out. Every method takes r²SCAN's step, so they agree more than they otherwise would. ", "method": "r²SCAN in VASP 6.6.1, with plane waves and PAW, in a fixed periodic cell of 264 sites, in which the faults lie 28 Å apart and the guest 10.7 Å from its images. The learned potential PET-MAD, which knows no charge, relaxed 24 starts, with the guest or its neighbours pushed off each site. r²SCAN relaxed every atom, from each ideal site, shaken and without symmetry. It took the PAW files C, Si and B, and our own optimiser moved the atoms. Any Bader charges are critic2's, on VASP's grid, and any moments are within the PAW spheres. The plane waves had a cutoff of 500 eV, with Gaussian smearing of 0.01 eV, and energies are taken to zero width. The k-mesh was 2×2×1, shifted off Γ. Each final structure was run with and without spin, unless it had closed shells and a gap of over 0.4 eV, and the lower state kept. HSE06 and PBEsol repeated the main sites as single points on r²SCAN's structures, at 500 and 500 eV. The structures were scaled by 1.001 for PBEsol, which brings the pure host to that functional's own volume. HSE06 began from r²SCAN's spin, at the one k-point (¼, ¼, ¼) and with a coarser grid for the orbitals, and its energies add r²SCAN's change from those to its own mesh and grid. There is no spin–orbit coupling, and no vibration or temperature. Neighbours are listed out to 2.30 Å, or to 1.22 times the nearest one's distance if that is more. The clean fault's and the perfect crystal's values are from smaller cells, with their own meshes and cutoffs. VASP's warning BRMIX is harmless where it comes from starting a charged cell with neutral atoms' densities.", "known_errors": "No segregation energy has been checked against a measurement. Wider or longer cells moved ten guests' energies by 0.003 eV (3%) on average, and at most by 0.019. A search with about three times the starts, and harder shakes, changed one of 32 cases drawn at random by over 0.01 eV: an interstitial H, by 0.08. None of those guests had a lone pair. Any checks and tests that are quoted were made in another program, our DFT code, on like cells. On 33 cases in semiconductors, the two programs' segregation energies differed on average by 0.005 eV (2%) in r²SCAN and 0.004 (2%) in HSE06, and at most by 0.04 of 1.5 eV.", "segregation_energy_on_the_site_nearest_the_fault's_middle_eV": {"r2SCAN": 0.135, "HSE06": 0.13, "PBEsol": 0.124}, "agreement": "The methods agree on the sign. They span 0.011, or 8% of their mean size.", "lowest_site_near_the_fault": {"height_ang": -4.73, "segregation_energy_eV": {"r2SCAN": -0.005, "HSE06": -0.009, "PBEsol": -0.004}}, "sites": [{"height_ang": 0.32, "segregation_energy_eV": {"r2SCAN": 0.135, "HSE06": 0.13, "PBEsol": 0.124}, "r2SCAN": {"without_the_guest": {"stacking": "hexagonal", "neighbours_ang": "3 C at 1.886, 1 C at 1.891"}, "neighbours_ang": "4 C at 1.768", "move_off_the_site_ang": 0.01, "bader_charge_e": 1.8, "gap_on_a_mesh_that_misses_the_band_edges_eV": 1.74}}, {"height_ang": -2.21, "segregation_energy_eV": {"r2SCAN": 0.018, "HSE06": 0.011, "PBEsol": 0.016}, "r2SCAN": {"without_the_guest": {"stacking": "hexagonal", "neighbours_ang": "4 C at 1.888"}, "neighbours_ang": "3 C at 1.768, 1 C at 1.782", "move_off_the_site_ang": 0.0, "bader_charge_e": 1.8, "gap_on_a_mesh_that_misses_the_band_edges_eV": 1.84}}, {"height_ang": 2.83, "segregation_energy_eV": {"r2SCAN": 0.236}, "r2SCAN": {"without_the_guest": {"stacking": "cubic", "neighbours_ang": "4 C at 1.885"}, "neighbours_ang": "1 C at 1.759, 3 C at 1.768", "move_off_the_site_ang": 0.01, "bader_charge_e": 1.8, "gap_on_a_mesh_that_misses_the_band_edges_eV": 1.71}}, {"height_ang": -4.73, "segregation_energy_eV": {"r2SCAN": -0.005, "HSE06": -0.009, "PBEsol": -0.004}, "r2SCAN": {"without_the_guest": {"stacking": "cubic", "neighbours_ang": "4 C at 1.885"}, "neighbours_ang": "3 C at 1.767, 1 C at 1.772", "move_off_the_site_ang": 0.0, "bader_charge_e": 1.8, "gap_on_a_mesh_that_misses_the_band_edges_eV": 1.94}}, {"height_ang": -12.27, "segregation_energy_eV": {"r2SCAN": 0.0}, "r2SCAN": {"without_the_guest": {"stacking": "cubic", "neighbours_ang": "4 C at 1.885"}, "neighbours_ang": "4 C at 1.768", "move_off_the_site_ang": 0.0, "bader_charge_e": 1.8, "gap_on_a_mesh_that_misses_the_band_edges_eV": 2.04}}, {"height_ang": 12.89, "role": "the reference", "stands_at_eV": 0.244, "r2SCAN": {"without_the_guest": {"stacking": "cubic", "neighbours_ang": "4 C at 1.885"}, "neighbours_ang": "4 C at 1.768", "move_off_the_site_ang": 0.0, "bader_charge_e": 1.8, "gap_on_a_mesh_that_misses_the_band_edges_eV": 1.97}}], "clean_fault_r2SCAN": {"energy_mJ_per_m2": 17.3, "expansion_along_the_normal_ang": 0.017, "volume_for_each_site_ang3": 10.32}, "perfect_crystal_r2SCAN": {"space_group": "F-43m (216)", "unstrained_cell_to_which_the_indices_refer": {"a_ang": 4.354, "b_ang": 4.354, "c_ang": 4.354, "alpha": 90.0, "beta": 90.0, "gamma": 90.0}, "bulk_modulus_at_fixed_shape_and_sites_GPa": 228, "unstrained_gap_on_its_own_denser_mesh_eV": 1.73}, "structures_r2SCAN": {"about": "The atoms are those nearest the guest, in Å from it, with z along the fault's normal.", "cell_ang": [[9.236, -5.333, 0.0], [0.0, 10.665, 0.0], [0.0, 0.0, 27.668]], "at_a_height_of_0.32_ang": ["B 0.000 0.000 0.000", "C 1.440 -0.831 -0.596", "C -1.442 -0.832 -0.596", "C -0.001 1.665 -0.596", "C 0.000 0.000 1.771", "Si 0.000 1.746 2.465", "Si 1.512 -0.873 2.465", "Si -1.512 -0.873 2.465", "Si 3.030 0.000 -0.012", "Si 1.515 -2.625 -0.011", "Si 1.515 2.625 -0.012", "Si -1.516 -2.625 -0.011", "Si -3.032 0.000 -0.012", "Si -1.516 2.625 -0.012", "Si 1.515 -0.875 -2.482", "Si -1.516 -0.875 -2.482", "Si -0.001 1.750 -2.482", "C -0.001 0.000 -3.169"], "at_the_reference": ["B 0.000 0.000 0.000", "C 1.445 0.834 -0.586", "C 0.000 -1.668 -0.586", "C -1.444 0.834 -0.586", "C 0.000 0.000 1.769", "Si 0.001 -1.753 -2.463", "Si -1.518 0.877 -2.463", "Si 1.519 0.877 -2.463", "Si -1.511 -0.872 2.470", "Si 1.511 -0.872 2.470", "Si 0.000 1.745 2.470", "Si -1.512 -2.627 -0.004", "Si 1.512 -2.627 -0.004", "Si -3.031 0.004 -0.003", "Si 1.519 2.624 -0.004", "Si 3.032 0.004 -0.003", "Si -1.519 2.624 -0.004"]}, "run_times": ["r²SCAN relaxation of the perfect crystal, in VASP (2 atoms): 102 s on 16 vCPUs (AMD EPYC).", "r²SCAN relaxation of a fault, with single points of it and of the perfect crystal, in VASP, 2 runs (22 to 40 atoms): 481 to 1,114 s each on 32 vCPUs (AMD EPYC).", "a search of a guest's sites and forms on the learned potential PET-MAD (264 atoms): 172 s on 16 vCPUs (AMD EPYC).", "r²SCAN runs of the wide cell without a guest, in VASP, 2 runs (264 atoms): 599 to 3,918 s each on 32 vCPUs (AMD EPYC, Intel Xeon).", "r²SCAN relaxation and single point of a guest at one site, in VASP, 6 runs (264 atoms): 3,279 to 4,722 s each on 32 vCPUs (AMD EPYC, Intel Xeon).", "HSE06 single points on r²SCAN's structures, in VASP, 4 runs (264 atoms): 1,918 to 2,773 s each on 32 vCPUs (AMD EPYC, Intel Xeon).", "PBEsol search for the perfect crystal's volume, in VASP (2 atoms): 15 s on 16 vCPUs (AMD EPYC).", "PBEsol single points on r²SCAN's structures, in VASP, 4 runs (264 atoms): 319 to 458 s each on 32 vCPUs (AMD EPYC)."]}